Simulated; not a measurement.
{"series": "Wet etching by HF with HCl, with 3 further water molecules: Si–NHSiH₃, with NH₂ or CH₃ on the centre", "what_changes": "the number of CH₃ groups on the centre", "about": "These values are gathered from the members' own records, and the series may have further members that aren't given here. A pair of members is compared in the methods that have both. The methods disagree on it if two put it in opposite orders, each by more than any stated margin, and it's otherwise too close to tell if one is within that margin. Signs are counted likewise. A percentage is null where the mean size is within the margin. Agreement between methods doesn't show that they're right.", "quantities": [{"quantity": "the free-energy barrier at 25 °C, in kJ/mol, as the largest rise from the separate reactants, their complex or an intermediate", "methods_and_checks": ["Each cluster is a free molecule, whose name gives the bond that breaks after a dash, or as atoms 1 and 2 of its SMILES, and one step's rate isn't a film's etch rate. The functionals' values are def2-TZVPD single points by PySCF 2.15.1, in SMD water unless another continuum is named, on B3LYP-D4's structures, which a learned potential proposed, and with B3LYP-D4's vibrations. Any CCSD(T) is Psi4 1.11's DLPNO, with MP2's correction to the basis limit and ωB97M-V's solvation. The separate reactants are the cluster alone, and the etchant with its waters, each at 1 mol/L but for water, which is pure. Every method's barrier is along the path whose top is the lowest found by ωB97M-V, though it may start from a minimum beside that path, and every method's highest free energy is on that same path, which needn't be the lowest by the other methods. These calculations missed their check against measurements. ωB97M-V's barriers are 13 kJ/mol (17%) off on average for molecules in water, and order 49 of 53 clearly different pairs rightly, but its differences are about as far off as the measured ones are large. Against films' etch rates it's 27 kJ/mol (30%) off for Si, Ge and their compounds, and 44 (54%) too low for metals' oxides. It orders only 24 of 35 clear pairs of films rightly, and wrongly makes nitride faster than silica in dilute HF, and Ge slower than Si in H₂O₂.", "The etchant's parts start together, and the cost of bringing them together from a dilute bath is left out."]}, {"quantity": "the path's highest free energy above the separate reactants at 25 °C, in kJ/mol", "methods_and_checks": ["Each cluster is a free molecule, whose name gives the bond that breaks after a dash, or as atoms 1 and 2 of its SMILES, and one step's rate isn't a film's etch rate. The functionals' values are def2-TZVPD single points by PySCF 2.15.1, in SMD water unless another continuum is named, on B3LYP-D4's structures, which a learned potential proposed, and with B3LYP-D4's vibrations. Any CCSD(T) is Psi4 1.11's DLPNO, with MP2's correction to the basis limit and ωB97M-V's solvation. The separate reactants are the cluster alone, and the etchant with its waters, each at 1 mol/L but for water, which is pure. Every method's barrier is along the path whose top is the lowest found by ωB97M-V, though it may start from a minimum beside that path, and every method's highest free energy is on that same path, which needn't be the lowest by the other methods. These calculations missed their check against measurements. ωB97M-V's barriers are 13 kJ/mol (17%) off on average for molecules in water, and order 49 of 53 clearly different pairs rightly, but its differences are about as far off as the measured ones are large. Against films' etch rates it's 27 kJ/mol (30%) off for Si, Ge and their compounds, and 44 (54%) too low for metals' oxides. It orders only 24 of 35 clear pairs of films rightly, and wrongly makes nitride faster than silica in dilute HF, and Ge slower than Si in H₂O₂.", "The etchant's parts start together, and the cost of bringing them together from a dilute bath is left out."], "members": [{"member": "Si(NH₂)₃–NHSiH₃", "ωB97M-V": -29.2, "PBE0-D3(BJ)": -21.7, "r²SCAN-D4": -23.4, "LC-ωPBE-D3(BJ)": -29.0}, {"member": "Si(CH₃)(NH₂)₂–NHSiH₃", "ωB97M-V": -26.7, "PBE0-D3(BJ)": -21.7, "r²SCAN-D4": -21.3, "LC-ωPBE-D3(BJ)": -28.0, "ωB97M-V in C-PCM": -19.7}, {"member": "Si(CH₃)₂(NH₂)–NHSiH₃", "ωB97M-V": -12.6, "PBE0-D3(BJ)": -6.0, "r²SCAN-D4": -9.0, "LC-ωPBE-D3(BJ)": -9.3, "ωB97M-V in C-PCM": -13.0}, {"member": "Si(CH₃)₃–NHSiH₃", "ωB97M-V": 17.2, "PBE0-D3(BJ)": 26.8, "r²SCAN-D4": 25.9, "LC-ωPBE-D3(BJ)": 21.3, "ωB97M-V in C-PCM": 21.1}]}]}